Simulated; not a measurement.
{"formula": "SrGeOS2", "space_group": "P2_12_12_1", "property": "elastic stiffness", "method": {"name": "r²SCAN, from the stresses under strains of about 1% with the atoms relaxed, at 0 K", "program": "dft", "known_error": "In our tests of r²SCAN on semiconductors and insulators without moments, the bulk modulus was typically 6% from the measured one (167 crystals), and the shear modulus 4%, mostly too high (57)."}, "notes": ["The constants are the independent ones, in Voigt's notation, with x along a and y in the plane of a and b.", "The first three moduli are a polycrystal's, as Hill's means of Reuss's and Voigt's bounds, and they give the sound speeds and the Debye temperature. The hydrostatic bulk modulus is a single crystal's, in the limit of zero pressure. The minimum conductivity is Cahill's estimate of what vibrations alone would carry in the same solid fully disordered, at high temperature, and isn't the crystal's.", "An elastically stable crystal can still have unstable vibrations.", "The remaining notes are on the crystal's structure and ground state.", "The gap in r²SCAN is typically 20 to 30% too narrow, by our tests."], "values": {"bulk_modulus_GPa": 30.6, "shear_modulus_GPa": 20.2, "young_modulus_GPa": 49.7, "poisson_ratio": 0.23, "elastically_stable": true, "elastic_constants_GPa": {"C11": 41.9, "C12": 21.2, "C13": 17.3, "C22": 78.9, "C23": 22.0, "C33": 45.7, "C44": 22.4, "C55": 26.2, "C66": 20.7}, "density_g_per_cm3": 3.44, "hydrostatic_bulk_modulus_GPa": 29.3, "bulk_modulus_bounds_GPa": [29.3, 31.9], "shear_modulus_bounds_GPa": [19.5, 20.9], "universal_anisotropy_index": 0.45, "bulk_over_shear_modulus": 1.51, "young_moduli_along_x_y_z_GPa": [32.9, 63.6, 36.0], "linear_compressibilities_along_x_y_z_per_TPa": [15.9, 4.59, 13.6], "longitudinal_sound_speed_km_per_s": 4.09, "transverse_sound_speed_km_per_s": 2.42, "mean_sound_speed_km_per_s": 2.68, "debye_temperature_K": 280, "minimum_lattice_thermal_conductivity_W_per_m_K": 0.61}, "measured": ["Measured on SrGeOS2 (orthorhombic): density 3.536 g/cm³ (calculated from X-ray cell).", "Measured on SrGeOS2 (orthorhombic): density 3.51 g/cm³ (calculated from X-ray cell)."], "structure": {"cell": {"a": 4.69, "b": 8.106, "c": 12.205}, "sites": [["Sr", "4a", 0.1114, 0.0799, 0.1434], ["Ge", "4a", 0.2392, 0.3436, 0.5687], ["O", "4a", 0.022, 0.823, 0.0372], ["S", "4a", 0.0909, 0.4158, 0.0312], ["S", "4a", 0.1086, 0.2622, 0.7299]], "relaxed_in": "r²SCAN", "starting_structure": "a guess, made by putting other elements into another crystal's structure, and relaxing or resizing it with learned potentials"}, "ground_state": {"method": "r²SCAN", "program": "dft", "energy_above_hull_meV_per_atom": 0, "magnetic_order": "none"}, "run_times": {"this_property": ["r²SCAN relaxation in a fixed cell for the elastic constants, 7 runs (20 atoms, 36 k-points): from 15 s (3 steps) to 34 s (6 steps) on 16 vCPUs (AMD EPYC), summing to 3.2 min."]}}